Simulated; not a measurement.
{"formula": "ScNi4Ga", "space_group": "Cmmm", "property": "plasma frequency and Fermi velocity", "method": {"name": "r²SCAN", "program": "The DFT code and BoltzTraP2 26.3.1", "known_error": "In our tests on 28 metals, its plasma frequencies missed the measured ones by 13% in the median and were mostly too high, most of all in the magnets Fe and FeSn, at 1.7 and 2.6 times the measured."}, "notes": ["BoltzTraP2 interpolated the bands from 2951 irreducible k-points. The sums over the Fermi surface are at 300 K, without spin–orbit coupling. The plasma frequency is Drude's, unscreened. All electrons are taken to have one mean free path λ, which isn't calculated. Correlations that make electrons heavier are left out."], "caution": "The crystal's structure or ground state is in some doubt; see the notes after the results.", "values": {"plasma_frequency_eV": 3.94, "rms_fermi_velocity_1e5_m_per_s": 3.8, "resistivity_times_mean_free_path_1e-16_ohm_m2": 13.0, "lowest_plasma_frequency_eV": 3.81, "highest_plasma_frequency_eV": 4.11, "resistivity_times_mean_free_path_along_best_axis_1e-16_ohm_m2": 11.8, "resistivity_times_mean_free_path_along_worst_axis_1e-16_ohm_m2": 13.6}, "structure": {"cell": {"a": 4.797, "b": 8.172, "c": 3.98}, "sites": [["Sc", "2a", 0, 0, 0], ["Ni", "4f", 0.25, 0.25, 0.5], ["Ni", "4i", 0, 0.3289, 0], ["Ga", "2c", 0.5, 0, 0.5]], "relaxed_in": "r²SCAN", "starting_structure": "a guess, made by putting other elements into another crystal's structure, and relaxing or resizing it with learned potentials"}, "ground_state": {"method": "r²SCAN", "program": "dft", "energy_above_hull_meV_per_atom": 0, "magnetic_order": "none"}, "notes_on_the_results": {"notes": ["The plasma frequency is 4.11 eV along c, 3.91 along b and 3.81 along a, with a root mean square of 3.94. On their own k-mesh, these sums have 0.54 states per eV and atom at the Fermi level.", "The resistivity times λ is 11.8 × 10⁻¹⁶ Ω m² along c, 13.6 along b and 13.6 along a, with a harmonic mean of 13.0.", "The remaining notes are on the crystal's structure and ground state.", "Learned potentials relaxed some other structures of this formula and put them higher, and DFT didn't calculate them, so one may still be lower."]}, "run_times": {"this_property": ["r²SCAN single point with band energies, 4 runs (6 atoms, 576 k-points): from 14 s (bands at 173 k-points) to 53 s (bands at 320 k-points) on 4 vCPUs, summing to 1.8 min.", "r²SCAN single point with band energies, 4 runs (6 atoms, 576 k-points): from 5 s (bands at 407 k-points) to 14 s (bands at 1,476 k-points) on 16 vCPUs (AMD EPYC), summing to 40 s.", "BoltzTraP2, band interpolation and Boltzmann transport, 4 runs (6 atoms, 6 bands): from 8 s (173 irreducible k-points) to 58 s (2,951 irreducible k-points) on 4 vCPUs (AMD EPYC), summing to 85 s.", "Together these used 23 vCPU-minutes."]}}